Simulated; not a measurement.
{"material": "P4₂/mnm CoGa₃(001) on Immm RbO(001)", "family": "metals on semiconductors and insulators", "design": {"substrate": "RbO", "film": "CoGa3", "fit": 1}, "method": "One abrupt interface between two stoichiometric slabs in vacuum, at 0 K, with the film strained to the substrate. Indices are on the axes of each space group's standard setting. Each crystal was relaxed beforehand in r²SCAN+rVV10 in VASP. The learned potential PET-MAD ranked its faces and endings, and with D3 chose the arrangement, and but for magnetic metals and some other magnets set the film's thinning and inner displacements and each slab's far face, which DFT holds as they are. r²SCAN+rVV10 in our DFT code (PAW, 480 eV, dipole correction) relaxed up to 6 Å on each side of the interface, and the same atoms of each slab alone, for up to three pairs of endings. The values are those of the pair with the highest work of separation less the cost of its two cuts, which is the potential's less what the bare slabs gain in DFT. Band edges are those of the unstrained bulk crystals in HSE06, plus any spin–orbit shift from r²SCAN in VASP, lined up by the atoms' potentials in each slab's middle, and followed to the interface along any field there.", "check_against_measurements": {"summary": "The barriers were compared with published measurements on 249 pairs, whatever face was measured and with a pair's two barriers related by its measured gap, and were 0.45 eV off for electrons and 0.53 for holes (root mean square), with the largest misses on wide gaps. Their differences between two substrates under one metal beat predicting none, though for electrons only narrowly without the gaps of over 5 eV, but those between two metals on one substrate didn't: they were 0.44 eV off against 0.38, though 70% of those measured at 0.2 eV or more had the right sign. The works were compared with those of 62 pairs, mostly from liquid drops on ceramics or glass and then raised by 28% (the median by which the solid metals' calculated surface energies exceed their liquids' measured surface tensions), and were 0.76 J/m² too high on average, most of all on nitrides, SiC and diamond, and their differences were worse than predicting none (1.04 against 0.54 J/m²). The dipole is unchecked. Where two metals' barriers were calculated to differ by 0.65 eV or more, the measured difference was typically a third of that, so a ranking of metals is the calculation's, and may not hold in real contacts. The 25 electron barriers that were calculated at 0.6 eV or less, with 1.5 eV or more for holes, were 0.5 eV too low on average. About a fifth of the library was added after this comparison: most of its magnets, ordered alloys and semimetals, every crystal of over 24 atoms, and those with Pr, Nd or a noble gas. Eleven electron barriers with those metals, seven of them Cr's, were then 0.77 eV off, or 0.43 without Cr on BN, which was 2.2 eV too low. Three more were stopped unfinished.", "properties": {"electron barrier": {"bar": "missed, with an error in a change of substrate of 0.63 eV, against a bar of 0.40 and 1.31 for predicting no change", "least_change_taken_as_resolved": "0.65 eV"}, "hole barrier": {"bar": "missed, with an error in a change of substrate of 0.80 eV, against a bar of 0.40 and 1.71 for predicting no change", "least_change_taken_as_resolved": "0.8 eV"}}, "failed": {"a barrier's change between two metals on one substrate": "an error of 0.44 eV, against a bar of 0.40 and 0.38 for predicting no change", "work of separation": "an error in a change of 1.04 J/m², against a bar of 0.45 and 0.54 for predicting no change"}}, "known_limit": "Against measurements of liquid metals on crystals with a gap, this method's works of separation did worse than predicting no change. They are those of ideal, clean faces, and can be many times the measured ones, above all on diamond, SiC and nitrides. Our DFT code often warns that a k-mesh, which is shifted off Γ, lacks the crystal's symmetry. For 107 bulk crystals with that warning, the HSE06 gaps were within 0.1 eV of VASP's. Its effect on the slabs is untested.", "warnings": ["Nothing tests how far the two crystals would react in time, or whether this interface could be grown. Other faces, endings or oxygen contents can give very different values."], "caution": "Some of these results are doubtful; see the notes after them.", "substrate": {"formula": "RbO", "space_group": "Immm", "lattice_lengths_A": [4.14, 5.951, 7.025], "face": "(001)", "cells_in_the_ending": 1, "outer_planes_before_relaxing": "Rb, O₂ at 1.7 Å (the cut goes through a plane of Rb₂, and leaves it partly filled, with Rb)", "on_the_relaxed_bare_face": "each element's outermost atom lies at a depth of 0.0 Å for Rb and 1.5 Å for O", "hse06_gap_eV": 3.5, "r2scan_rvv10_gap_without_spin_orbit_coupling_eV": 2.21, "spin_orbit_coupling_included": true, "bare_ionisation_energy_eV": 2.17, "bare_electron_affinity_eV": -1.33}, "film": {"formula": "CoGa3", "space_group": "P4_2/mnm", "lattice_lengths_A": [6.161, 6.161, 6.355], "face": "(001)", "cells_in_the_ending": 1, "outer_planes_before_relaxing": "Ga₄, Co₂Ga₂ at 1.6 Å", "on_the_relaxed_bare_face": "each element's outermost atom lies at a depth of 0.0 Å for Ga and 1.5 Å for Co", "note": "The lattice lengths are the unstrained crystal's, and the bare levels the strained film's.", "bare_work_function_eV": 4.15}, "fit": "2 cells of CoGa₃(001) on 3 of RbO(001), with [100] along [010], in 73.9 Å² and 136 atoms; the film is strained by +0.8% and −3.4% in the plane and +1.8% along its normal", "values": {"electron_barrier_eV": 2.66, "hole_barrier_eV": 0.83, "work_of_separation_J_per_m2": 0.52, "shortest_distance_across_A": 3.57, "interface_dipole_eV": 2.81}, "standard_errors": {"work_of_separation_J_per_m2": 0.06, "electron_barrier_eV": 0.2, "hole_barrier_eV": 0.2, "interface_dipole_eV": 0.2, "shortest_distance_across_A": 0.01}, "definitions": {"electron_barrier_eV": "The substrate's conduction edge less the Fermi level.", "hole_barrier_eV": "The Fermi level less the substrate's valence edge.", "work_of_separation_J_per_m2": "The energy to part the interface into two relaxed slabs, with the film still strained.", "shortest_distance_across_A": "The shortest distance between an atom of the substrate and one of the film.", "interface_dipole_eV": "How far joining raises the film's levels against the substrate's, from where a common vacuum level puts them.", "standard_errors": "Rough allowances for tied endings, a field in a slab, charge in r²SCAN's bands or a semimetal's gap on the k-mesh. They aren't statistical, and leave out the method's own error."}, "search": ["the learned potential PET-MAD, with D3's dispersion, relaxed 30 placings of 3 pairs of endings, and has a work of separation of 0.57 J/m² for this one", "RbO ends, before relaxing and in one cell of its face, in Rb, O₂ at 1.7 Å (the cut goes through a plane of Rb₂, and leaves it partly filled, with Rb)", "CoGa₃ ends, before relaxing and in one cell of its face, in Ga₄, Co₂Ga₂ at 1.6 Å"], "other_endings": ["in the same DFT with CoGa₃ ending in Ga₂, Co₂Ga₂ at 1.6 Å (the cut goes through a plane of Ga₄, and leaves it partly filled, with Ga₂), which ranks 0.02 J/m² behind: electron barrier 2.66 eV, hole barrier 0.83 eV, dipole +2.83 eV and work of separation 0.40 J/m², with a bare work function of 4.17 eV for CoGa₃ and Ga–Rb nearest across (its joined cell's furthest atom, of Ga, moved 1.19 Å; less sure, for charge in r²SCAN's own bands, states deep in a bare slab's gap and a rearranged bare slab)", "in the same DFT with CoGa₃ ending in Co₂Ga₂, Ga₄ at 1.6 Å, which ranks 0.06 J/m² behind: electron barrier 2.67 eV, hole barrier 0.83 eV, dipole +3.38 eV and work of separation 0.49 J/m², with a bare work function of 4.72 eV for CoGa₃ and Ga–Rb nearest across (its joined cell's furthest atom, of Rb, moved 0.39 Å; less sure, for charge in r²SCAN's own bands and states deep in a bare slab's gap)", "another pair of endings ties with the first, in this ranking or in the potential's alone, so its values could have come first"], "bonding": "shortest distance across 3.57 Å (Ga–Rb, the film's atom first); contacts within 1.17 times their covalent radii and 0.7 Å of both atoms' shortest: Ga–Rb 10.8 per nm² at 3.57–3.92 Å", "structure": {"cell_A": [[0.0, 5.951, 0.0], [-12.42, 0.0, 0.0], [0.0, 0.0, 50.4]], "symbols": "Rb O O Rb Rb O O Rb Rb O O Rb Rb O O Rb Rb O O Rb Rb O O Rb Rb O O Rb Rb O O Rb Rb O O Rb Rb O O Rb Rb O O Rb Rb O O Rb Rb O O Rb Rb O O Rb Rb O O Rb Rb O O Rb Rb O O Rb Rb O O Rb Co Co Ga Ga Ga Ga Ga Ga Co Co Ga Ga Ga Ga Ga Ga Co Co Ga Ga Ga Ga Ga Ga Co Co Ga Ga Ga Ga Ga Ga Co Co Ga Ga Ga Ga Ga Ga Co Co Ga Ga Ga Ga Ga Ga Co Co Ga Ga Ga Ga Ga Ga Co Co Ga Ga Ga Ga Ga Ga", "substrate_atoms": 72, "positions_from_the_learned_potential_A": [[-4.15, 5.94, 7.62], [-6.22, 5.19, 9.2], [-6.22, 0.75, 9.2], [-4.15, 0.0, 10.93], [-6.21, 2.97, 10.82], [-4.14, 2.22, 12.62], [-4.14, 3.72, 12.62], [-6.21, 2.98, 14.33], [-4.14, 0.0, 14.4], [-6.21, 5.19, 16.12], [-6.21, 0.76, 16.12], [-4.14, 0.0, 17.85], [-6.21, 2.98, 17.91], [-4.14, 2.22, 19.63], [-4.14, 3.73, 19.63], [-6.21, 2.98, 21.36], [-4.14, 0.0, 21.42], [-6.2, 5.2, 23.09], [-6.2, 0.75, 23.1], [-4.12, 0.0, 24.99], [-6.16, 2.98, 24.82], [-8.24, 2.25, 26.48], [-8.25, 3.73, 26.46], [-6.19, 3.06, 28.2], [-0.01, 5.94, 7.62], [-2.08, 5.19, 9.2], [-2.08, 0.75, 9.2], [-0.01, 0.0, 10.93], [-2.07, 2.97, 10.82], [-0.0, 2.22, 12.62], [-0.0, 3.72, 12.62], [-2.07, 2.98, 14.33], [-0.0, 0.0, 14.4], [-2.07, 5.19, 16.12], [-2.07, 0.76, 16.12], [-0.0, 0.0, 17.85], [-2.07, 2.98, 17.91], [-0.0, 2.22, 19.63], [-0.0, 3.73, 19.63], [-2.07, 2.98, 21.36], [-0.0, 0.0, 21.42], [-2.07, 5.2, 23.1], [-2.06, 0.74, 23.1], [-12.4, 5.94, 24.98], [-2.03, 2.97, 24.83], [-4.1, 2.24, 26.51], [-4.08, 3.71, 26.5], [-2.0, 2.93, 28.24], [-8.29, 5.94, 7.62], [-10.36, 5.19, 9.2], [-10.36, 0.75, 9.2], [-8.29, 0.0, 10.93], [-10.35, 2.97, 10.82], [-8.28, 2.22, 12.62], [-8.28, 3.72, 12.62], [-10.35, 2.98, 14.33], [-8.28, 0.0, 14.4], [-10.35, 5.19, 16.12], [-10.35, 0.76, 16.12], [-8.28, 0.0, 17.85], [-10.35, 2.98, 17.91], [-8.28, 2.22, 19.63], [-8.28, 3.73, 19.63], [-10.35, 2.98, 21.36], [-8.28, 0.0, 21.42], [-10.35, 5.2, 23.09], [-10.35, 0.74, 23.09], [-8.26, 0.01, 24.97], [-10.31, 2.97, 24.8], [-12.37, 2.23, 26.48], [-12.37, 3.7, 26.5], [-10.3, 2.96, 28.17], [-10.81, 2.66, 42.34], [-2.77, 4.36, 42.33], [-0.59, 3.5, 42.7], [-3.68, 0.54, 42.78], [-10.92, 4.52, 40.98], [-2.67, 2.51, 40.96], [-12.03, 1.45, 40.84], [-1.54, 5.58, 40.85], [-1.54, 1.44, 39.22], [-12.03, 5.58, 39.22], [-0.58, 3.51, 39.29], [-3.68, 0.52, 39.28], [-1.53, 5.58, 37.66], [-12.05, 1.44, 37.66], [-2.73, 2.61, 37.57], [-10.85, 4.41, 37.57], [-10.86, 2.61, 35.97], [-2.7, 4.43, 36.03], [-0.57, 3.52, 35.98], [-3.7, 0.53, 36.02], [-10.87, 4.45, 34.37], [-2.73, 2.59, 34.55], [-12.0, 1.63, 34.14], [-1.46, 5.63, 34.38], [-1.65, 1.54, 32.84], [-12.08, 5.67, 32.72], [-1.04, 3.73, 32.41], [-3.62, 0.34, 32.87], [-1.69, 5.86, 30.99], [-12.18, 1.65, 31.22], [-3.45, 2.67, 31.56], [-11.0, 3.94, 31.58], [-4.6, 2.66, 42.34], [-8.98, 4.36, 42.33], [-6.8, 3.5, 42.7], [-9.89, 0.54, 42.78], [-4.71, 4.52, 40.98], [-8.88, 2.51, 40.96], [-5.82, 1.45, 40.84], [-7.75, 5.58, 40.85], [-7.75, 1.44, 39.22], [-5.82, 5.58, 39.22], [-6.79, 3.51, 39.29], [-9.89, 0.52, 39.28], [-7.74, 5.58, 37.66], [-5.84, 1.44, 37.66], [-8.94, 2.61, 37.57], [-4.64, 4.41, 37.57], [-4.67, 2.59, 36.05], [-8.93, 4.42, 35.97], [-6.82, 3.48, 35.98], [-9.89, 0.54, 35.9], [-4.68, 4.39, 34.54], [-8.9, 2.59, 34.35], [-5.84, 1.42, 34.33], [-7.79, 5.42, 34.16], [-7.69, 1.38, 32.68], [-5.77, 5.51, 32.89], [-6.23, 3.31, 32.39], [-9.9, 0.56, 32.34], [-7.6, 5.39, 31.2], [-5.61, 1.15, 31.05], [-8.73, 3.11, 31.54], [-4.18, 4.93, 30.62]], "relaxed_positions_A": [[-4.15, 5.94, 7.62], [-6.22, 5.19, 9.2], [-6.22, 0.75, 9.2], [-4.15, 0.0, 10.93], [-6.21, 2.97, 10.82], [-4.14, 2.22, 12.62], [-4.14, 3.72, 12.62], [-6.21, 2.98, 14.33], [-4.14, 0.0, 14.4], [-6.21, 5.19, 16.12], [-6.21, 0.76, 16.12], [-4.14, 0.0, 17.85], [-6.21, 2.98, 17.91], [-4.14, 2.22, 19.63], [-4.14, 3.73, 19.63], [-6.21, 2.98, 21.36], [-4.14, 0.0, 21.42], [-6.2, 5.21, 23.13], [-6.2, 0.75, 23.12], [-4.13, 0.01, 25.0], [-6.18, 2.98, 24.79], [-8.26, 2.26, 26.46], [-8.26, 3.72, 26.44], [-6.2, 3.04, 28.18], [-0.01, 5.94, 7.62], [-2.08, 5.19, 9.2], [-2.08, 0.75, 9.2], [-0.01, 0.0, 10.93], [-2.07, 2.97, 10.82], [-0.0, 2.22, 12.62], [-0.0, 3.72, 12.62], [-2.07, 2.98, 14.33], [0.0, 0.0, 14.4], [-2.07, 5.19, 16.12], [-2.07, 0.76, 16.12], [0.0, 0.0, 17.85], [-2.07, 2.98, 17.91], [0.0, 2.22, 19.63], [0.0, 3.73, 19.63], [-2.07, 2.98, 21.36], [0.0, 0.0, 21.42], [-2.07, 5.21, 23.13], [-2.07, 0.74, 23.13], [-12.41, 5.94, 24.98], [-2.04, 2.98, 24.8], [-4.11, 2.26, 26.48], [-4.09, 3.71, 26.49], [-2.01, 2.89, 28.23], [-8.29, 5.94, 7.62], [-10.36, 5.19, 9.2], [-10.36, 0.75, 9.2], [-8.29, 0.0, 10.93], [-10.35, 2.97, 10.82], [-8.28, 2.22, 12.62], [-8.28, 3.72, 12.62], [-10.35, 2.98, 14.33], [-8.28, 0.0, 14.4], [-10.35, 5.19, 16.12], [-10.35, 0.76, 16.12], [-8.28, 0.0, 17.85], [-10.35, 2.98, 17.91], [-8.28, 2.22, 19.63], [-8.28, 3.73, 19.63], [-10.35, 2.98, 21.36], [-8.28, 0.0, 21.42], [-10.35, 5.21, 23.12], [-10.35, 0.74, 23.12], [-8.27, 0.01, 24.97], [-10.33, 2.98, 24.77], [-12.38, 2.23, 26.46], [-12.39, 3.69, 26.48], [-10.31, 2.97, 28.16], [-10.82, 2.65, 42.37], [-2.78, 4.36, 42.37], [-0.6, 3.5, 42.74], [-3.69, 0.53, 42.82], [-10.93, 4.51, 41.02], [-2.68, 2.5, 41.0], [-12.04, 1.44, 40.88], [-1.55, 5.57, 40.89], [-1.55, 1.43, 39.25], [-12.04, 5.58, 39.26], [-0.59, 3.5, 39.33], [-3.69, 0.52, 39.32], [-1.54, 5.58, 37.69], [-12.06, 1.43, 37.69], [-2.74, 2.6, 37.61], [-10.86, 4.41, 37.61], [-10.88, 2.6, 36.02], [-2.68, 4.44, 36.06], [-0.56, 3.52, 35.96], [-3.69, 0.52, 36.03], [-10.87, 4.46, 34.41], [-2.72, 2.57, 34.61], [-11.98, 1.67, 34.12], [-1.49, 5.64, 34.35], [-1.7, 1.59, 32.86], [-12.09, 5.69, 32.73], [-1.06, 3.77, 32.34], [-3.62, 0.31, 32.79], [-1.61, 5.9, 30.93], [-12.22, 1.68, 31.23], [-3.57, 2.79, 31.65], [-10.97, 3.87, 31.74], [-4.61, 2.65, 42.37], [-8.99, 4.36, 42.37], [-6.81, 3.5, 42.74], [-9.9, 0.53, 42.82], [-4.72, 4.51, 41.02], [-8.89, 2.5, 41.0], [-5.83, 1.44, 40.88], [-7.76, 5.57, 40.89], [-7.76, 1.43, 39.25], [-5.83, 5.58, 39.26], [-6.8, 3.5, 39.33], [-9.9, 0.52, 39.32], [-7.75, 5.58, 37.69], [-5.85, 1.43, 37.69], [-8.95, 2.6, 37.61], [-4.65, 4.41, 37.61], [-4.69, 2.56, 36.09], [-8.93, 4.42, 36.01], [-6.82, 3.48, 35.94], [-9.89, 0.54, 35.9], [-4.62, 4.37, 34.58], [-8.96, 2.6, 34.33], [-5.82, 1.39, 34.35], [-7.82, 5.41, 34.18], [-7.69, 1.33, 32.68], [-5.77, 5.47, 32.99], [-6.26, 3.28, 32.48], [-9.9, 0.54, 32.34], [-7.5, 5.33, 31.2], [-5.61, 1.09, 31.11], [-8.7, 3.09, 31.52], [-4.06, 5.03, 30.39]], "largest_force_eV_per_A": 0.058}, "notes_on_the_results": {"warnings": ["Alone, the slab of RbO has states deep in its gap, as a face that isn't fully reconstructed does. Its bare levels, the dipole and the work may therefore be far from a real surface's, and so may the line-up where the crystals hardly bond.", "The Fermi level has reached r²SCAN's own valence band, whose carriers hold it back, so the barriers are less sure. The edges are read just behind the relaxed atoms."]}, "run_times": ["structure search with the learned potential PET-MAD and D3 (136 atoms): 331 s on 16 vCPUs (AMD EPYC).", "r²SCAN+rVV10 potentials and edges of a bulk crystal in our DFT code (4 atoms): 5 s on 16 vCPUs (AMD EPYC).", "HSE06 band edges of a bulk crystal in our DFT code (4 atoms): 6 s on 16 vCPUs (AMD EPYC).", "r²SCAN+rVV10 relaxation of a slab in our DFT code, 4 runs (72 to 136 atoms): 347 to 16,522 s each on 16 vCPUs (AMD EPYC, Intel Xeon).", "r²SCAN+rVV10 single point of a slab in our DFT code, 3 runs (136 atoms): 1,117 to 2,602 s each on 60 vCPUs (AMD EPYC, Intel Xeon).", "r²SCAN+rVV10 single point of a slab in our DFT code (72 atoms): 554 s on 16 vCPUs (Intel Xeon).", "r²SCAN+rVV10 relaxation of a slab in our DFT code, 3 runs (64 atoms): 131 to 415 s each on 16 vCPUs (Intel Xeon).", "r²SCAN+rVV10 single point of a slab in our DFT code, 3 runs (64 atoms): 124 to 191 s each on 16 vCPUs (Intel Xeon)."]}